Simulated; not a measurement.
{"series": "Clusters of 2 atoms on monolayer WS₂", "what_changes": "the metal", "about": "These values are gathered from the members' own records, and the series may have further members that aren't given here. A pair of members is compared in the methods that have both. The methods disagree on it if two put it in opposite orders, each by more than any stated margin, and it's otherwise too close to tell if one is within that margin. Signs are counted likewise. A percentage is null where the mean size is within the margin. Agreement between methods doesn't show that they're right.", "quantities": [{"quantity": "heaped less flat, for the whole cluster (positive if flat is lower), in eV", "methods_and_checks": ["Slab DFT in our DFT code, on the lowest flat and heaped clusters that a search with learned potentials and DFT found. Each semilocal method relaxed those, and any hybrid's or VASP's values are single points. A positive binding is a gain. One that breaks or much stretches a bond of the slab counts as reacted, and is used only where no other was found, or where most clusters react. A cluster is heaped if an atom sits on top of others, or stands over 1.2 Å above one and clearly further from the slab, so an upright one counts. Any other is called flat, and can be tilted, puckered or even three-dimensional. Either may be a saddle. This method missed our own marks against measurements. In r²SCAN+rVV10, dimers' binding on metals had a median error of 47% (0.09 eV; always guessing the measured median gives 34%), too strong in 6 of 14, with the right sign in 10 of 11 changes over 0.1 eV. Lone atoms' binding, nearly all on metals, had a median error of 26% (0.53 eV; always guessing the measured median gives 15%), too strong in 21 of 26, with the right sign in 48 of 62 changes over 0.1 eV. Whether the flat cluster of six is the lower gave the observed wetting in 50 of 59 pairs, and wrongly said 'wets' in 9 and 'does not wet' in 0, while guessing that metals alone are wetted gets 50. No nitride, silica or passivated face was among these. The search can miss a form's lowest cluster, and the slab, its mesh or a sheet's cell can be too small. A search of twice the effort from another seed, on 25 random pairs whose surface mostly stays intact, ended over 0.1 eV lower for 8 of 129 structures and as much higher for 1 (by at most 1.2 eV, or 11% of that one's binding against free atoms). It found 6 forms that the first hadn't, and missed 3. With a denser mesh (and a metal one layer thicker) or a wider sheet, the binding per atom of 12 clusters of four against free atoms moved by at most 0.09 eV (2%). Heaped less flat moved by at most 0.11 eV (10% of its mean size), but for one case whose new search missed the lowest heap, by 2.0 eV."], "members": [{"member": "Ag", "r²SCAN+rVV10": 0.03, "PBEsol": -0.03, "rev-vdW-DF2": -0.05, "HSE06+D3(BJ)": 0.08}, {"member": "Au", "r²SCAN+rVV10": -0.67, "PBEsol": -0.68, "HSE06+D3(BJ)": -0.54}, {"member": "Co", "note": "A reacted structure lies 1.1 eV lower in r²SCAN+rVV10. Its own record lists doubts.", "r²SCAN+rVV10": 0.5, "PBEsol": 1.34, "rev-vdW-DF2": 0.81, "HSE06+D3(BJ)": -0.14}, {"member": "Cu", "r²SCAN+rVV10": -0.11, "PBEsol": -0.08, "rev-vdW-DF2": -0.19, "HSE06+D3(BJ)": -0.1}, {"member": "Fe", "note": "A reacted structure lies 2.1 eV lower in r²SCAN+rVV10. Its own record lists doubts.", "r²SCAN+rVV10": 0.15, "PBEsol": 0.73, "rev-vdW-DF2": 0.3, "HSE06+D3(BJ)": -0.21}, {"member": "Ir", "note": "Its flat form's atoms differ in height by 0.9 Å, so that form isn't a level layer. A reacted structure lies 2.2 eV lower in r²SCAN+rVV10. Its own record lists doubts.", "r²SCAN+rVV10": -0.1, "PBEsol": 0.24, "rev-vdW-DF2": 0.04, "HSE06+D3(BJ)": 0.09}, {"member": "Mn", "note": "A reacted structure lies 2.3 eV lower in r²SCAN+rVV10. In PBEsol and rev-vdW-DF2 its lone adatom is another, from a wider search. Its own record lists doubts.", "r²SCAN+rVV10": 0.58, "PBEsol": 0.67, "rev-vdW-DF2": 0.5, "HSE06+D3(BJ)": 0.5}, {"member": "Mo", "note": "In rev-vdW-DF2 its lone adatom is another, from a wider search. Its own record lists doubts.", "r²SCAN+rVV10": 0.17, "PBEsol": 0.31, "rev-vdW-DF2": 0.28, "HSE06+D3(BJ)": 0.23}, {"member": "Nb", "note": "Its own record lists doubts.", "r²SCAN+rVV10": 1.07, "PBEsol": 1.42, "rev-vdW-DF2": 1.11, "HSE06+D3(BJ)": 1.24}, {"member": "Ni", "note": "Its own record lists doubts.", "r²SCAN+rVV10": 1.39, "PBEsol": 2.23, "rev-vdW-DF2": 1.68, "HSE06+D3(BJ)": 0.89}, {"member": "Pt", "note": "Its own record lists doubts.", "r²SCAN+rVV10": 0.5, "PBEsol": 0.69, "rev-vdW-DF2": 0.52, "HSE06+D3(BJ)": 0.89}, {"member": "Re", "note": "A reacted structure lies 2.9 eV lower in r²SCAN+rVV10. Its own record lists doubts.", "r²SCAN+rVV10": -0.74, "PBEsol": -0.71, "rev-vdW-DF2": -0.63, "HSE06+D3(BJ)": -0.84}, {"member": "Rh", "r²SCAN+rVV10": 1.51, "PBEsol": 1.9, "rev-vdW-DF2": 1.48, "HSE06+D3(BJ)": 1.39}, {"member": "Ru", "note": "A reacted structure lies 1.4 eV lower in r²SCAN+rVV10. Its own record lists doubts.", "r²SCAN+rVV10": 0.87, "HSE06+D3(BJ)": 0.94}, {"member": "Sb", "note": "Its own record lists doubts.", "r²SCAN+rVV10": 0.07, "PBEsol": 0.02, "HSE06+D3(BJ)": 0.18}, {"member": "W", "note": "A reacted structure lies 4.2 eV lower in r²SCAN+rVV10. Its own record lists doubts.", "r²SCAN+rVV10": 0.14, "HSE06+D3(BJ)": 0.23}], "agreement": {"margin": 0.05, "all methods": {"on_each_member's_sign": {"agree": 11, "disagree": 3, "too_close_to_tell": 2}, "on_each_pair's_order": {"agree": 89, "disagree": 18, "too_close_to_tell": 13}}, "HSE06+D3(BJ) against r²SCAN+rVV10": {"on_each_member's_sign": {"agree": 12, "disagree": 3, "too_close_to_tell": 1}, "on_each_pair's_order": {"agree": 96, "disagree": 11, "too_close_to_tell": 13}, "mean_difference": -0.0331, "mean_absolute_difference_as_percent_of_the_mean_size": 35.7, "mean_absolute_difference_in_changes_between_members_as_percent_of_their_mean_size": 39.2}, "PBEsol against r²SCAN+rVV10": {"on_each_member's_sign": {"agree": 11, "disagree": 1, "too_close_to_tell": 2}, "on_each_pair's_order": {"agree": 78, "disagree": 5, "too_close_to_tell": 8}, "mean_difference": 0.264, "mean_absolute_difference_as_percent_of_the_mean_size": 51.9, "mean_absolute_difference_in_changes_between_members_as_percent_of_their_mean_size": 44.7}, "rev-vdW-DF2 against r²SCAN+rVV10": {"on_each_member's_sign": {"agree": 10, "disagree": 0, "too_close_to_tell": 2}, "on_each_pair's_order": {"agree": 59, "disagree": 3, "too_close_to_tell": 4}, "mean_difference": 0.075, "mean_absolute_difference_as_percent_of_the_mean_size": 21.0, "mean_absolute_difference_in_changes_between_members_as_percent_of_their_mean_size": 20.6}}}, {"quantity": "binding per atom, against lone adatoms, in eV", "methods_and_checks": ["Slab DFT in our DFT code, on the lowest flat and heaped clusters that a search with learned potentials and DFT found. Each semilocal method relaxed those, and any hybrid's or VASP's values are single points. A positive binding is a gain. One that breaks or much stretches a bond of the slab counts as reacted, and is used only where no other was found, or where most clusters react. A cluster is heaped if an atom sits on top of others, or stands over 1.2 Å above one and clearly further from the slab, so an upright one counts. Any other is called flat, and can be tilted, puckered or even three-dimensional. Either may be a saddle. This method missed our own marks against measurements. In r²SCAN+rVV10, dimers' binding on metals had a median error of 47% (0.09 eV; always guessing the measured median gives 34%), too strong in 6 of 14, with the right sign in 10 of 11 changes over 0.1 eV. Lone atoms' binding, nearly all on metals, had a median error of 26% (0.53 eV; always guessing the measured median gives 15%), too strong in 21 of 26, with the right sign in 48 of 62 changes over 0.1 eV. Whether the flat cluster of six is the lower gave the observed wetting in 50 of 59 pairs, and wrongly said 'wets' in 9 and 'does not wet' in 0, while guessing that metals alone are wetted gets 50. No nitride, silica or passivated face was among these. The search can miss a form's lowest cluster, and the slab, its mesh or a sheet's cell can be too small. A search of twice the effort from another seed, on 25 random pairs whose surface mostly stays intact, ended over 0.1 eV lower for 8 of 129 structures and as much higher for 1 (by at most 1.2 eV, or 11% of that one's binding against free atoms). It found 6 forms that the first hadn't, and missed 3. With a denser mesh (and a metal one layer thicker) or a wider sheet, the binding per atom of 12 clusters of four against free atoms moved by at most 0.09 eV (2%). Heaped less flat moved by at most 0.11 eV (10% of its mean size), but for one case whose new search missed the lowest heap, by 2.0 eV."], "members": [{"member": "Ag", "r²SCAN+rVV10": 0.59, "PBEsol": 0.62, "rev-vdW-DF2": 0.62, "HSE06+D3(BJ)": 0.57}, {"member": "Al", "note": "Its own record lists doubts.", "r²SCAN+rVV10": 0.37, "PBEsol": 0.27, "rev-vdW-DF2": 0.26, "HSE06+D3(BJ)": 0.4}, {"member": "Au", "r²SCAN+rVV10": 1.01, "PBEsol": 1.08, "rev-vdW-DF2": 1.0, "HSE06+D3(BJ)": 0.96}, {"member": "Bi", "note": "Its own record lists doubts.", "r²SCAN+rVV10": 1.04, "PBEsol": 1.39, "rev-vdW-DF2": 1.34, "HSE06+D3(BJ)": 1.06}, {"member": "Co", "note": "A reacted structure lies 1.1 eV lower in r²SCAN+rVV10. Its own record lists doubts.", "r²SCAN+rVV10": 0.21, "PBEsol": 0.3, "rev-vdW-DF2": 0.27, "HSE06+D3(BJ)": 0.24}, {"member": "Cu", "r²SCAN+rVV10": 0.45, "PBEsol": 0.44, "rev-vdW-DF2": 0.56, "HSE06+D3(BJ)": 0.5}, {"member": "Fe", "note": "A reacted structure lies 2.1 eV lower in r²SCAN+rVV10. Its own record lists doubts.", "r²SCAN+rVV10": 0.23, "PBEsol": 0.33, "rev-vdW-DF2": 0.3, "HSE06+D3(BJ)": 0.38}, {"member": "Ir", "note": "Its flat form's atoms differ in height by 0.9 Å, so that form isn't a level layer. A reacted structure lies 2.2 eV lower in r²SCAN+rVV10. Its own record lists doubts.", "r²SCAN+rVV10": 0.49, "PBEsol": 0.33, "rev-vdW-DF2": 0.44, "HSE06+D3(BJ)": 0.37}, {"member": "Mn", "note": "A reacted structure lies 2.3 eV lower in r²SCAN+rVV10. In PBEsol and rev-vdW-DF2 its lone adatom is another, from a wider search. Its own record lists doubts.", "r²SCAN+rVV10": 0.42, "PBEsol": 0.48, "rev-vdW-DF2": 0.33, "HSE06+D3(BJ)": 0.36}, {"member": "Mo", "note": "In rev-vdW-DF2 its lone adatom is another, from a wider search. Its own record lists doubts.", "r²SCAN+rVV10": 1.09, "HSE06+D3(BJ)": 0.99}, {"member": "Nb", "note": "Its own record lists doubts.", "r²SCAN+rVV10": 1.03, "PBEsol": 1.44, "HSE06+D3(BJ)": 1.01}, {"member": "Ni", "note": "Its own record lists doubts.", "r²SCAN+rVV10": 0.04, "PBEsol": 0.05, "rev-vdW-DF2": 0.04, "HSE06+D3(BJ)": 0.02}, {"member": "Pt", "note": "Its own record lists doubts.", "r²SCAN+rVV10": 0.27, "PBEsol": 0.16, "rev-vdW-DF2": 0.26, "HSE06+D3(BJ)": 0.21}, {"member": "Re", "note": "A reacted structure lies 2.9 eV lower in r²SCAN+rVV10. Its own record lists doubts.", "r²SCAN+rVV10": 1.67, "PBEsol": 1.6, "rev-vdW-DF2": 1.8, "HSE06+D3(BJ)": 1.53}, {"member": "Rh", "r²SCAN+rVV10": 0.35, "PBEsol": 0.4, "rev-vdW-DF2": 0.37, "HSE06+D3(BJ)": 0.25}, {"member": "Ru", "note": "A reacted structure lies 1.4 eV lower in r²SCAN+rVV10. Its own record lists doubts.", "r²SCAN+rVV10": 0.37, "PBEsol": 0.61, "rev-vdW-DF2": 0.56, "HSE06+D3(BJ)": 0.21}, {"member": "Sb", "note": "Its own record lists doubts.", "r²SCAN+rVV10": 1.34, "PBEsol": 1.62, "rev-vdW-DF2": 1.54, "HSE06+D3(BJ)": 1.3}, {"member": "Sn", "note": "Its own record lists doubts.", "PBEsol": 0.97, "rev-vdW-DF2": 0.88, "HSE06+D3(BJ)": 0.85}, {"member": "Ti", "note": "A reacted structure lies 3.2 eV lower in r²SCAN+rVV10. Its own record lists doubts.", "r²SCAN+rVV10": 0.57, "HSE06+D3(BJ)": 0.54}, {"member": "W", "note": "A reacted structure lies 4.2 eV lower in r²SCAN+rVV10. Its own record lists doubts.", "r²SCAN+rVV10": 1.43, "HSE06+D3(BJ)": 1.37}, {"member": "Zn", "note": "Its own record lists doubts.", "r²SCAN+rVV10": 0.1, "PBEsol": 0.13, "rev-vdW-DF2": 0.04, "HSE06+D3(BJ)": -0.05}]}, {"quantity": "energy per atom over the bulk metal, in eV", "methods_and_checks": ["Slab DFT in our DFT code, on the lowest flat and heaped clusters that a search with learned potentials and DFT found. Each semilocal method relaxed those, and any hybrid's or VASP's values are single points. A positive binding is a gain. One that breaks or much stretches a bond of the slab counts as reacted, and is used only where no other was found, or where most clusters react. A cluster is heaped if an atom sits on top of others, or stands over 1.2 Å above one and clearly further from the slab, so an upright one counts. Any other is called flat, and can be tilted, puckered or even three-dimensional. Either may be a saddle. This method missed our own marks against measurements. In r²SCAN+rVV10, dimers' binding on metals had a median error of 47% (0.09 eV; always guessing the measured median gives 34%), too strong in 6 of 14, with the right sign in 10 of 11 changes over 0.1 eV. Lone atoms' binding, nearly all on metals, had a median error of 26% (0.53 eV; always guessing the measured median gives 15%), too strong in 21 of 26, with the right sign in 48 of 62 changes over 0.1 eV. Whether the flat cluster of six is the lower gave the observed wetting in 50 of 59 pairs, and wrongly said 'wets' in 9 and 'does not wet' in 0, while guessing that metals alone are wetted gets 50. No nitride, silica or passivated face was among these. The search can miss a form's lowest cluster, and the slab, its mesh or a sheet's cell can be too small. A search of twice the effort from another seed, on 25 random pairs whose surface mostly stays intact, ended over 0.1 eV lower for 8 of 129 structures and as much higher for 1 (by at most 1.2 eV, or 11% of that one's binding against free atoms). It found 6 forms that the first hadn't, and missed 3. With a denser mesh (and a metal one layer thicker) or a wider sheet, the binding per atom of 12 clusters of four against free atoms moved by at most 0.09 eV (2%). Heaped less flat moved by at most 0.11 eV (10% of its mean size), but for one case whose new search missed the lowest heap, by 2.0 eV."], "members": [{"member": "Ag", "r²SCAN+rVV10": 1.88, "PBEsol": 1.8, "rev-vdW-DF2": 1.57}, {"member": "Al", "note": "Its own record lists doubts.", "r²SCAN+rVV10": 2.27, "PBEsol": 2.22, "rev-vdW-DF2": 1.91}, {"member": "Au", "r²SCAN+rVV10": 1.84, "PBEsol": 1.74, "rev-vdW-DF2": 1.55}, {"member": "Co", "note": "A reacted structure lies 1.1 eV lower in r²SCAN+rVV10. Its own record lists doubts.", "r²SCAN+rVV10": 2.54, "PBEsol": 2.35, "rev-vdW-DF2": 2.39}, {"member": "Cu", "r²SCAN+rVV10": 2.24, "PBEsol": 2.12, "rev-vdW-DF2": 1.91}, {"member": "Fe", "note": "A reacted structure lies 2.1 eV lower in r²SCAN+rVV10. Its own record lists doubts.", "r²SCAN+rVV10": 3.01, "PBEsol": 2.76, "rev-vdW-DF2": 2.78}, {"member": "Ir", "note": "Its flat form's atoms differ in height by 0.9 Å, so that form isn't a level layer. A reacted structure lies 2.2 eV lower in r²SCAN+rVV10. Its own record lists doubts.", "r²SCAN+rVV10": 4.29, "PBEsol": 4.31, "rev-vdW-DF2": 4.18}, {"member": "Mo", "note": "In rev-vdW-DF2 its lone adatom is another, from a wider search. Its own record lists doubts.", "r²SCAN+rVV10": 4.08, "PBEsol": 4.16, "rev-vdW-DF2": 3.91}, {"member": "Nb", "note": "Its own record lists doubts.", "r²SCAN+rVV10": 3.68, "PBEsol": 3.59, "rev-vdW-DF2": 3.55}, {"member": "Ni", "note": "Its own record lists doubts.", "r²SCAN+rVV10": 1.81, "PBEsol": 1.61, "rev-vdW-DF2": 1.66}, {"member": "Pt", "note": "Its own record lists doubts.", "r²SCAN+rVV10": 3.05, "PBEsol": 2.93, "rev-vdW-DF2": 2.86}, {"member": "Re", "note": "A reacted structure lies 2.9 eV lower in r²SCAN+rVV10. Its own record lists doubts.", "r²SCAN+rVV10": 5.14, "PBEsol": 5.17, "rev-vdW-DF2": 4.92}, {"member": "Rh", "r²SCAN+rVV10": 2.77, "PBEsol": 2.71, "rev-vdW-DF2": 2.75}, {"member": "Ru", "note": "A reacted structure lies 1.4 eV lower in r²SCAN+rVV10. Its own record lists doubts.", "r²SCAN+rVV10": 3.78, "PBEsol": 3.7, "rev-vdW-DF2": 3.73}, {"member": "Ti", "note": "A reacted structure lies 3.2 eV lower in r²SCAN+rVV10. Its own record lists doubts.", "r²SCAN+rVV10": 2.45, "PBEsol": 2.49, "rev-vdW-DF2": 2.46}, {"member": "W", "note": "A reacted structure lies 4.2 eV lower in r²SCAN+rVV10. Its own record lists doubts.", "r²SCAN+rVV10": 5.5}, {"member": "Zn", "note": "Its own record lists doubts.", "r²SCAN+rVV10": 1.42, "PBEsol": 1.34, "rev-vdW-DF2": 0.92}], "agreement": {"margin": 0.04, "all methods": {"on_each_member's_sign": {"agree": 16, "disagree": 0}, "on_each_pair's_order": {"agree": 113, "disagree": 3, "too_close_to_tell": 4}}, "PBEsol against r²SCAN+rVV10": {"on_each_member's_sign": {"agree": 16, "disagree": 0}, "on_each_pair's_order": {"agree": 115, "disagree": 1, "too_close_to_tell": 4}, "mean_difference": -0.0781, "mean_absolute_difference_as_percent_of_the_mean_size": 3.4, "mean_absolute_difference_in_changes_between_members_as_percent_of_their_mean_size": 8.6}, "rev-vdW-DF2 against r²SCAN+rVV10": {"on_each_member's_sign": {"agree": 16, "disagree": 0}, "on_each_pair's_order": {"agree": 113, "disagree": 2, "too_close_to_tell": 5}, "mean_difference": -0.2, "mean_absolute_difference_as_percent_of_the_mean_size": 7.0, "mean_absolute_difference_in_changes_between_members_as_percent_of_their_mean_size": 12.8}}}]}